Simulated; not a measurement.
{"material": "Pnma GdScO₃(110) on Pcca BiGaO₃(010)", "family": "junctions of semiconductors and insulators", "design": {"substrate": "BiGaO3", "film": "GdScO3", "fit": 1}, "method": "One abrupt interface between two stoichiometric slabs in vacuum, at 0 K, with the film strained to the substrate. Indices are on the axes of each space group's standard setting. Each crystal was relaxed beforehand in r²SCAN+rVV10 in VASP. The learned potential PET-MAD ranked its faces and endings, and with D3 chose the arrangement, and but for magnetic metals and some other magnets set the film's thinning and inner displacements and each slab's far face, which DFT holds as they are. r²SCAN+rVV10 in our DFT code (PAW, 480 eV, dipole correction) relaxed up to 6 Å on each side of the interface, and the same atoms of each slab alone, for up to three pairs of endings. The values are those of the pair with the highest work of separation less the cost of its two cuts, which is the potential's less what the bare slabs gain in DFT. Band edges are those of the unstrained bulk crystals in HSE06, plus any spin–orbit shift from r²SCAN in VASP, lined up by the atoms' potentials in each slab's middle, and followed to the interface along any field there.", "check_against_measurements": {"summary": "The valence offsets were compared with published measurements on 103 pairs, whatever face was measured, and the conduction offsets on 40, many of them derived from measured gaps. They were 0.91 and 0.93 eV off (root mean square). Half of the valence offsets were within 0.38 eV, but 19 missed by over 1 eV, and the worst by 3.9 eV. Sorted afterwards, those with a face that is said to be made neutral by a partly filled plane, or with a warning of a field, did no better than predicting no change, and those with a gap of over 6 eV were about 1.2 eV off. The work and the dipole are unchecked. About a fifth of the library was added after this comparison: most of its magnets, ordered alloys and semimetals, every crystal of over 24 atoms, and those with Pr, Nd or a noble gas.", "properties": {"valence offset": {"bar": "missed, with a mean error in a change of 0.92 eV, against a bar of 0.35 and 1.76 for predicting no change", "least_change_taken_as_resolved": "0.95 eV"}, "conduction offset": {"bar": "missed, with a mean error in a change of 0.70 eV, against a bar of 0.35 and 1.42 for predicting no change", "least_change_taken_as_resolved": "0.95 eV"}}}, "known_limit": "Where our DFT code holds a lanthanide's 4f shell in the core, it uses pslibrary's PAW files with an added f projector. That projector was set by agreement with VASP, so a repeat in VASP isn't wholly independent.", "warnings": ["The 4f electrons of Gd are held in the core, as for a trivalent atom, by pslibrary's PAW files with an added f projector that was set by agreement with VASP.", "Nothing tests how far the two crystals would react in time, or whether this interface could be grown. Other faces, endings or oxygen contents can give very different values."], "caution": "Some of these results are doubtful; see the notes after them.", "substrate": {"formula": "BiGaO3", "space_group": "Pcca", "lattice_lengths_A": [5.413, 5.143, 9.878], "face": "(010)", "cells_in_the_ending": 1, "outer_planes_before_relaxing": "Bi₂, O₄ at 1.2 Å, O₂ at 1.9 Å, Ga₄ at 2.6 Å (the cut goes through a plane of Bi₄, and leaves it partly filled, with Bi₂)", "on_the_relaxed_bare_face": "each element's outermost atom lies at a depth of 0.0 Å for Bi, 0.7 Å for O and 2.2 Å for Ga", "hse06_gap_eV": 2.94, "r2scan_rvv10_gap_without_spin_orbit_coupling_eV": 2.34, "spin_orbit_coupling_included": true, "bare_ionisation_energy_eV": 5.41, "bare_electron_affinity_eV": 2.47}, "film": {"formula": "GdScO3", "space_group": "Pnma", "lattice_lengths_A": [5.74, 7.91, 5.451], "face": "(110)", "cells_in_the_ending": 1, "outer_planes_before_relaxing": "O₂, GdO at 0.7 Å, Sc₂ at 1.4 Å, GdO at 2.1 Å (the cut goes through a plane of GdO₃, and leaves it partly filled, with O₂)", "on_the_relaxed_bare_face": "each element's outermost atom lies at a depth of 0.0 Å for O, 0.5 Å for Gd and 1.2 Å for Sc", "note": "The lattice lengths are the unstrained crystal's, and the bare levels the strained film's.", "hse06_gap_eV": 6.28, "r2scan_rvv10_gap_without_spin_orbit_coupling_eV": 5.03, "spin_orbit_coupling_included": true, "bare_ionisation_energy_eV": 7.41, "bare_electron_affinity_eV": 1.13}, "fit": "1 cell of GdScO₃(110) on 1 of BiGaO₃(010), with [001] along [100], in 53.5 Å² and 160 atoms; the film is strained by +1.1% and −0.7% in the plane and +0.2% along its normal", "values": {"valence_offset_eV": -0.71, "conduction_offset_eV": 2.63, "work_of_separation_J_per_m2": 1.43, "shortest_distance_across_A": 2.11, "interface_dipole_eV": 1.29, "alignment": "straddling (type I), with the lower conduction edge in BiGaO₃ and the higher valence edge in BiGaO₃"}, "standard_errors": {}, "definitions": {"valence_offset_eV": "The film's valence edge less the substrate's.", "conduction_offset_eV": "The film's conduction edge less the substrate's.", "work_of_separation_J_per_m2": "The energy to part the interface into two relaxed slabs, with the film still strained.", "shortest_distance_across_A": "The shortest distance between an atom of the substrate and one of the film.", "interface_dipole_eV": "How far joining raises the film's levels against the substrate's, from where a common vacuum level puts them."}, "search": ["the learned potential PET-MAD, with D3's dispersion, relaxed 32 placings of 2 pairs of endings, and has a work of separation of 1.48 J/m² for this one", "BiGaO₃ ends, before relaxing and in one cell of its face, in Bi₂, O₄ at 1.2 Å, O₂ at 1.9 Å, Ga₄ at 2.6 Å (the cut goes through a plane of Bi₄, and leaves it partly filled, with Bi₂)", "GdScO₃ ends, before relaxing and in one cell of its face, in O₂, GdO at 0.7 Å, Sc₂ at 1.4 Å, GdO at 2.1 Å (the cut goes through a plane of GdO₃, and leaves it partly filled, with O₂)", "the potential has no spin, and was given Y in place of Gd"], "other_endings": ["in the same DFT with GdScO₃ ending in Gd, O₂ at 0.4 Å, O at 0.9 Å, Sc₂ at 1.5 Å (the cut goes through a plane of GdO₄, and leaves it partly filled, with O₂), which ranks 0.22 J/m² behind: valence offset −1.08 eV, conduction offset +2.27 eV, dipole −0.77 eV and work of separation 1.11 J/m², with a bare ionisation energy of 5.71 eV for GdScO₃ and O–Bi nearest across (its joined cell's furthest atom, of Bi, moved 0.54 Å)"], "bonding": "shortest distance across 2.11 Å (O–Bi, the film's atom first); contacts within 1.17 times their covalent radii and 0.7 Å of both atoms' shortest: O–Bi 3.7 per nm² at 2.11–2.24 Å, Gd–O 7.5 per nm² at 2.24–2.49 Å", "structure": {"cell_A": [[5.413, 0.0, 0.0], [0.0, 9.878, 0.0], [0.0, 0.0, 53.76]], "symbols": "Bi Bi O O O O O O Ga Ga Ga Ga O O O O O O Bi Bi Bi Bi O O O O O O Ga Ga Ga Ga O O O O O O Bi Bi Bi Bi O O O O O O Ga Ga Ga Ga O O O O O O Bi Bi Bi Bi O O O O O O Ga Ga Ga Ga O O O O O O Bi Bi O O Gd O Sc Sc O Gd O O O O Gd O Sc Sc O Gd O O O O Gd O Sc Sc O Gd O O O O Gd O Sc Sc O Gd O O O O Gd O Sc Sc O Gd O O O O Gd O Sc Sc O Gd O O O O Gd O Sc Sc O Gd O O O O Gd O Sc Sc O Gd O O", "substrate_atoms": 80, "positions_from_the_learned_potential_A": [[4.05, 8.76, 6.97], [4.07, 3.83, 6.97], [3.37, 0.68, 7.66], [0.55, 9.03, 7.66], [4.76, 5.62, 7.66], [2.16, 4.09, 7.66], [3.08, 7.74, 8.61], [5.04, 2.81, 8.61], [4.22, 6.34, 9.23], [1.31, 3.54, 9.15], [1.4, 8.48, 9.15], [3.9, 1.41, 9.23], [2.5, 2.38, 9.99], [0.21, 7.32, 9.99], [2.17, 9.43, 10.55], [4.88, 0.55, 10.53], [0.54, 4.49, 10.55], [3.24, 5.49, 10.53], [4.05, 8.8, 11.74], [1.33, 1.16, 11.76], [1.37, 6.1, 11.76], [4.07, 3.86, 11.75], [3.22, 0.5, 12.94], [0.51, 9.37, 12.94], [4.9, 5.44, 12.94], [2.19, 4.44, 12.94], [2.71, 7.41, 13.61], [0.0, 2.47, 13.61], [4.06, 6.33, 14.33], [1.35, 3.55, 14.33], [1.35, 8.49, 14.33], [4.06, 1.39, 14.33], [2.71, 2.47, 15.04], [0.0, 7.41, 15.04], [2.19, 9.37, 15.71], [4.9, 0.5, 15.71], [0.51, 4.44, 15.71], [3.22, 5.44, 15.71], [4.06, 8.75, 16.9], [1.35, 1.13, 16.9], [1.35, 6.06, 16.9], [4.06, 3.81, 16.9], [3.22, 0.5, 18.08], [0.51, 9.37, 18.08], [4.9, 5.44, 18.08], [2.19, 4.44, 18.08], [2.71, 7.41, 18.75], [0.0, 2.47, 18.75], [4.06, 6.33, 19.47], [1.35, 3.55, 19.47], [1.35, 8.49, 19.47], [4.06, 1.39, 19.47], [2.71, 2.47, 20.19], [0.0, 7.41, 20.19], [2.19, 9.37, 20.85], [4.9, 0.5, 20.85], [0.51, 4.44, 20.85], [3.22, 5.44, 20.85], [4.06, 8.73, 22.05], [1.33, 1.09, 22.05], [1.33, 6.04, 22.03], [4.04, 3.8, 22.01], [3.22, 0.45, 23.31], [0.49, 9.36, 23.32], [4.87, 5.43, 23.2], [2.17, 4.39, 23.17], [2.87, 7.52, 23.85], [5.36, 2.42, 23.82], [4.16, 6.42, 24.61], [1.32, 3.47, 24.51], [1.45, 8.44, 24.62], [4.05, 1.36, 24.66], [2.68, 2.49, 25.3], [0.28, 7.18, 25.3], [2.08, 9.29, 26.1], [4.77, 1.32, 26.39], [0.54, 4.38, 25.88], [3.25, 5.56, 25.96], [1.2, 0.79, 27.3], [1.41, 5.9, 27.07], [4.87, 2.67, 46.79], [2.19, 1.03, 46.27], [1.41, 3.09, 46.24], [2.65, 5.11, 46.08], [1.33, 6.27, 45.24], [4.0, 1.5, 45.55], [0.13, 7.88, 45.05], [1.42, 9.67, 44.58], [0.55, 4.53, 44.58], [3.02, 2.84, 44.33], [0.3, 1.68, 44.21], [3.53, 9.82, 44.07], [3.84, 4.86, 44.16], [2.59, 6.89, 43.84], [4.29, 8.05, 43.3], [1.36, 3.11, 43.13], [0.43, 9.17, 42.57], [4.26, 1.24, 42.32], [4.93, 6.22, 42.42], [2.48, 4.6, 42.13], [5.18, 3.29, 41.89], [2.14, 1.68, 41.79], [1.62, 6.67, 41.74], [3.15, 8.61, 41.51], [1.47, 9.73, 40.91], [4.18, 4.8, 40.91], [5.24, 0.99, 40.29], [1.35, 2.97, 40.04], [0.78, 7.91, 39.99], [3.15, 6.3, 39.8], [0.44, 5.0, 39.69], [3.49, 3.38, 39.5], [4.06, 8.33, 39.45], [2.53, 0.43, 39.19], [4.18, 1.56, 38.58], [1.47, 6.5, 38.58], [0.41, 2.69, 37.97], [4.29, 4.67, 37.71], [4.87, 9.62, 37.67], [2.5, 8.0, 37.47], [5.21, 6.7, 37.36], [2.16, 5.08, 37.17], [1.59, 0.15, 37.12], [3.11, 2.13, 36.87], [1.47, 3.26, 36.25], [4.18, 8.2, 36.25], [5.24, 4.39, 35.64], [1.35, 6.37, 35.39], [0.78, 1.44, 35.34], [3.15, 9.71, 35.14], [0.44, 8.4, 35.04], [3.49, 6.78, 34.84], [4.06, 1.86, 34.79], [2.53, 3.83, 34.54], [4.18, 4.97, 33.93], [1.47, 0.03, 33.93], [0.43, 6.12, 33.35], [4.3, 8.04, 33.09], [4.83, 3.13, 33.05], [2.5, 1.46, 32.87], [5.19, 0.22, 32.71], [2.18, 8.46, 32.49], [1.55, 3.51, 32.58], [3.14, 5.6, 32.26], [1.52, 6.64, 31.6], [4.1, 1.72, 31.54], [5.28, 7.83, 30.99], [1.26, 9.78, 30.84], [0.72, 4.87, 30.88], [2.98, 3.23, 30.74], [0.47, 1.93, 30.53], [3.33, 0.22, 30.23], [3.96, 5.11, 30.14], [2.79, 7.0, 29.79], [4.12, 8.48, 29.5], [1.25, 3.48, 29.52], [0.43, 9.27, 28.7], [4.04, 3.64, 26.77], [5.22, 4.34, 28.46], [2.55, 4.33, 28.24]], "relaxed_positions_A": [[4.05, 8.76, 6.97], [4.07, 3.83, 6.97], [3.37, 0.68, 7.66], [0.55, 9.03, 7.66], [4.76, 5.62, 7.66], [2.16, 4.09, 7.66], [3.08, 7.74, 8.61], [5.04, 2.81, 8.61], [4.22, 6.34, 9.23], [1.31, 3.54, 9.15], [1.4, 8.48, 9.15], [3.9, 1.41, 9.23], [2.5, 2.38, 9.99], [0.21, 7.32, 9.99], [2.17, 9.43, 10.55], [4.88, 0.55, 10.53], [0.54, 4.49, 10.55], [3.24, 5.49, 10.53], [4.05, 8.8, 11.74], [1.33, 1.16, 11.76], [1.37, 6.1, 11.76], [4.07, 3.86, 11.75], [3.22, 0.5, 12.94], [0.51, 9.37, 12.94], [4.9, 5.44, 12.94], [2.19, 4.44, 12.94], [2.71, 7.41, 13.61], [0.0, 2.47, 13.61], [4.06, 6.33, 14.33], [1.35, 3.55, 14.33], [1.35, 8.49, 14.33], [4.06, 1.39, 14.33], [2.71, 2.47, 15.04], [0.0, 7.41, 15.04], [2.19, 9.37, 15.71], [4.9, 0.5, 15.71], [0.51, 4.44, 15.71], [3.22, 5.44, 15.71], [4.06, 8.75, 16.9], [1.35, 1.13, 16.9], [1.35, 6.06, 16.9], [4.06, 3.81, 16.9], [3.22, 0.5, 18.08], [0.51, 9.37, 18.08], [4.9, 5.44, 18.08], [2.19, 4.44, 18.08], [2.71, 7.41, 18.75], [0.0, 2.47, 18.75], [4.06, 6.33, 19.47], [1.35, 3.55, 19.47], [1.35, 8.49, 19.47], [4.06, 1.39, 19.47], [2.71, 2.47, 20.19], [0.0, 7.41, 20.19], [2.19, 9.37, 20.85], [4.9, 0.5, 20.85], [0.51, 4.44, 20.85], [3.22, 5.44, 20.85], [4.06, 8.73, 22.05], [1.33, 1.08, 22.05], [1.33, 6.04, 22.04], [4.04, 3.81, 22.02], [3.22, 0.44, 23.29], [0.48, 9.38, 23.32], [4.88, 5.44, 23.21], [2.17, 4.39, 23.17], [2.84, 7.5, 23.83], [5.34, 2.44, 23.84], [4.14, 6.43, 24.61], [1.32, 3.47, 24.51], [1.43, 8.44, 24.62], [4.05, 1.34, 24.65], [2.66, 2.45, 25.28], [0.23, 7.23, 25.33], [2.11, 9.31, 26.07], [4.78, 1.28, 26.38], [0.58, 4.39, 25.89], [3.25, 5.56, 25.96], [1.2, 0.78, 27.29], [1.43, 5.9, 27.11], [4.86, 2.65, 46.84], [2.18, 1.01, 46.32], [1.41, 3.07, 46.29], [2.64, 5.09, 46.13], [1.32, 6.25, 45.29], [4.0, 1.48, 45.6], [0.12, 7.86, 45.1], [1.42, 9.65, 44.63], [0.54, 4.51, 44.63], [3.02, 2.82, 44.38], [0.3, 1.66, 44.26], [3.53, 9.8, 44.12], [3.84, 4.84, 44.21], [2.58, 6.87, 43.89], [4.29, 8.03, 43.35], [1.35, 3.09, 43.18], [0.43, 9.15, 42.62], [4.26, 1.22, 42.37], [4.93, 6.2, 42.47], [2.47, 4.58, 42.17], [5.18, 3.27, 41.94], [2.13, 1.66, 41.84], [1.62, 6.65, 41.79], [3.15, 8.59, 41.56], [1.47, 9.71, 40.96], [4.17, 4.78, 40.96], [5.24, 0.97, 40.34], [1.35, 2.95, 40.09], [0.78, 7.89, 40.04], [3.14, 6.28, 39.85], [0.44, 4.98, 39.74], [3.48, 3.36, 39.55], [4.06, 8.31, 39.5], [2.53, 0.41, 39.24], [4.17, 1.54, 38.63], [1.47, 6.48, 38.63], [0.4, 2.67, 38.02], [4.29, 4.65, 37.76], [4.86, 9.6, 37.72], [2.5, 7.98, 37.52], [5.2, 6.68, 37.41], [2.16, 5.06, 37.22], [1.58, 0.13, 37.17], [3.11, 2.11, 36.92], [1.47, 3.24, 36.3], [4.17, 8.18, 36.3], [5.24, 4.37, 35.69], [1.35, 6.35, 35.44], [0.78, 1.42, 35.39], [3.14, 9.69, 35.19], [0.44, 8.38, 35.09], [3.48, 6.76, 34.89], [4.06, 1.84, 34.84], [2.53, 3.82, 34.59], [4.17, 4.95, 33.98], [1.47, 0.01, 33.98], [0.42, 6.07, 33.36], [4.29, 8.02, 33.12], [4.79, 3.14, 33.05], [2.49, 1.42, 32.87], [5.19, 0.23, 32.76], [2.14, 8.43, 32.55], [1.54, 3.5, 32.6], [3.15, 5.62, 32.3], [1.52, 6.64, 31.63], [4.1, 1.73, 31.56], [5.27, 7.8, 30.98], [1.26, 9.77, 30.86], [0.76, 4.88, 30.87], [2.99, 3.23, 30.74], [0.47, 1.96, 30.56], [3.38, 0.21, 30.25], [3.98, 5.14, 30.17], [2.77, 7.05, 29.82], [4.12, 8.48, 29.48], [1.28, 3.48, 29.53], [0.44, 9.27, 28.68], [4.06, 3.63, 26.76], [5.28, 4.4, 28.44], [2.59, 4.37, 28.27]], "largest_force_eV_per_A": 0.03}, "notes_on_the_results": {"warnings": ["BiGaO₃'s bare levels, and so the dipole, are those of its partly filled plane, and may be far from a real surface's. So may the line-up, where the crystals hardly bond.", "GdScO₃'s bare levels, and so the dipole, are those of its partly filled plane, and may be far from a real surface's. So may the line-up, where the crystals hardly bond.", "The joined cell has rearranged, moving an atom of Gd in GdScO₃ by 2.7 Å, and another search could end elsewhere.", "The crystals have begun to react or mix, and the values include that. These atoms have lost at least half of their shortest bonds to their own crystal, and are bonded to the other: 1 Gd of GdScO₃ (from O to O)."]}, "run_times": ["structure search with the learned potential PET-MAD and D3 (160 atoms): 646 s on 16 vCPUs (AMD EPYC).", "r²SCAN+rVV10 potentials and edges of a bulk crystal in our DFT code (20 atoms): 7 s on 16 vCPUs (AMD EPYC).", "HSE06 band edges of a bulk crystal in our DFT code (20 atoms): 26 s on 60 vCPUs (AMD EPYC).", "r²SCAN+rVV10 potentials and edges of a bulk crystal in our DFT code (20 atoms): 10 s on 16 vCPUs (AMD EPYC).", "HSE06 band edges of a bulk crystal in our DFT code (20 atoms): 62 s on 60 vCPUs (AMD EPYC).", "r²SCAN+rVV10 relaxation of a slab in our DFT code, 4 runs (80 to 160 atoms): 232 to 3,456 s each on 16 vCPUs (Intel Xeon).", "r²SCAN+rVV10 single point of a slab in our DFT code, 4 runs (80 to 160 atoms): 65 to 668 s each on 16 vCPUs (AMD EPYC, Intel Xeon).", "r²SCAN+rVV10 relaxation of a slab in our DFT code (80 atoms): 127 s on 16 vCPUs (Intel Xeon).", "r²SCAN+rVV10 single point of a slab in our DFT code (80 atoms): 22 s on 16 vCPUs (AMD EPYC)."]}